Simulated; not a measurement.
{"formula": "K2LuIO6", "space_group": "Fm-3m", "property": "effective masses", "method": {"name": "r²SCAN without spin–orbit coupling or phonons, as the bare bands' conductivity masses, averaged over each edge's carriers at 300 K", "program": "The DFT code and BoltzTraP2 26.3.1", "known_error": "In our tests against HSE06 with spin–orbit coupling, r²SCAN's mean masses were 8% off for the electrons of 12 semiconductors and 13% off for the holes of nine, which were mostly too light."}, "notes": ["The distance to the next band is the least at one k-point, among the states within 0.1 eV of the edge.", "r²SCAN puts lutetium's filled 4f level too high, so it may form the valence top here or mix into it, where a real crystal's doesn't.", "The remaining notes are on the crystal's structure and ground state.", "The gap in r²SCAN is typically 20 to 30% too narrow, by our tests."], "structure": {"cell": {"a": 8.143}, "sites": [["K", "8c", 0.25, 0.25, 0.25], ["Lu", "4a", 0, 0, 0], ["I", "4b", 0.5, 0.5, 0.5], ["O", "24e", 0.2693, 0, 0]], "relaxed_in": "r²SCAN", "starting_structure": "a guess, made by putting other elements into another crystal's structure, and relaxing or resizing it with learned potentials"}, "values": {"electron_mass_mₑ": 0.43, "electron_density_of_states_mass_mₑ": 0.42, "effective_density_of_conduction_states_at_300_K_per_cm3": 6.7e+18, "conduction_bottom_at": "Γ", "distance_to_the_next_conduction_band_eV": 3.76, "hole_mass_mₑ": 2.9, "hole_density_of_states_mass_mₑ": 9.8, "effective_density_of_valence_states_at_300_K_per_cm3": 7.7e+20, "valence_top_at": "Γ", "distance_to_the_next_valence_band_eV": 0.0}, "ground_state": {"method": "r²SCAN", "program": "dft", "energy_above_hull_meV_per_atom": 0, "magnetic_order": "none"}, "notes_on_the_results": {"notes": ["Three bands meet at the valence top, to within 5 meV."]}, "run_times": {"this_property": ["r²SCAN single point with band energies, 4 runs (10 atoms, 4×4×4 k-mesh): from 4 s (bands at 20 k-points) to 26 s (bands at 137 k-points) on 4 vCPUs (Intel Xeon), summing to 58 s.", "r²SCAN single point with band energies, 2 runs (10 atoms, 4×4×4 k-mesh, bands at 320 k-points): 6 to 9 s each on 16 vCPUs (AMD EPYC).", "BoltzTraP2, band interpolation and Boltzmann transport (10 atoms, 4 bands, 251 irreducible k-points): 12 s on 4 vCPUs (Intel Xeon).", "Together these used 8.7 vCPU-minutes."]}}